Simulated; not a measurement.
{"formula": "Li5AlS4", "space_group": "Pmmn", "property": "band gap", "method": {"name": "HSE06, without phonons or spin–orbit coupling, but for the values that name the coupling", "program": "dft", "known_error": "In our tests on crystals other than halides to which it gave 4 to 6 eV, HSE06 missed 14 measured band gaps by 0.4 eV on average, nearly always too narrow, and 28 edges of absorption by as much, either way."}, "values": {"band_gap_eV": 4.7, "gap_type": "direct", "valence_top_at": "Γ", "conduction_bottom_at": "Γ", "least_direct_gap_eV": 4.7, "band_gap_with_spin_orbit_eV": 4.69}, "structure": {"origin_choice": 2, "cell": {"a": 7.789, "b": 7.933, "c": 5.795}, "sites": [["Li", "2a", 0.25, 0.25, 0.201], ["Li", "8g", 0.0093, 0.5402, 0.2531], ["Al", "2b", 0.25, 0.75, 0.7692], ["S", "4e", 0.25, 0.5121, 0.9817], ["S", "4f", 0.5064, 0.25, 0.4404]], "relaxed_in": "r²SCAN", "starting_structure": "a guess, made by putting other elements into another crystal's structure, and relaxing or resizing it with learned potentials"}, "ground_state": {"method": "r²SCAN", "program": "dft", "energy_above_hull_meV_per_atom": 0, "band_gap_eV": 4.19, "magnetic_order": "none"}, "notes_on_the_results": {"notes": ["The gap with spin–orbit coupling is HSE06's, less the 0.01 eV that the coupling takes from the gap in r²SCAN on this structure."]}, "run_times": {"this_property": ["HSE06 single point (20 atoms, 16 k-points): 14 s on 16 vCPUs (Intel Xeon).", "r²SCAN+SOC single point with band energies (20 atoms, 24 k-points, with a search for the band edges over many further k-points): 15 s on 16 vCPUs (Intel Xeon).", "Together these used 7.7 vCPU-minutes.", "Of these, the runs added for a study of the band edges with spin–orbit coupling (methods run: r²SCAN+SOC) used 4.0 vCPU-minutes.", "A calculation may also rest on runs that weren't added for it."]}}